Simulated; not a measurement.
{"property": "ideal tensile strength", "host": "Pt", "host_structure": "fcc", "load": "tension along [1 1 1]", "series": ["Ideal strengths of fcc Pt", "The ideal strength of fcc crystals in tension along [1 1 1]"], "definition": "The crystal is stretched along [1 1 1], which is z, with its atoms and the other five stresses relaxed. The x axis is along [1 -1 0]. The ideal strength is the first peak of the true stress against the engineering strain, along a path that keeps the cell's periodicity and the symmetry that the load leaves. It is an upper bound for a crystal with no defects, and real ones usually fail far below it.", "method": "r²SCAN, PBEsol and RPBE each relaxed the crystal and followed its own path, in VASP 6.6.1 (a patched build), in a cell of 1 atom with 17,576 k-points and Methfessel–Paxton smearing of 0.16 eV. All values are from plane waves to 600 eV and the PAW dataset Pt_sv_GW. Stresses were corrected for the basis's Pulay stress. An optimiser of ours relaxed whatever the load's symmetry leaves free, until what was left should change the stress by about 1% or 0.02 GPa, though a point, even the peak, can be some 6% high where the crystal is about to give way. The highest point was then nudged, within that symmetry, and relaxed again more tightly. A fall of under 2% or 0.12 GPa isn't counted as a peak. The peak is the highest calculated point, so its strain can be off by half a step, and its stress can be about 2% low. The runs had no spin, and at the highest stress a start from parallel moments found no lower state. r²SCAN's path was tested near its highest stress, and further back if it was unstable there. The test took the phonons by finite displacements (Phonopy), at the 32 wavevectors of a supercell of 32 atoms with 216 k-points, and long waves in every direction from the elastic constants under that stress. It misses instabilities at other wavevectors, and any that has healed by that strain. Wavevectors are in the conventional cell's reciprocal vectors. There is no spin–orbit coupling, zero-point motion or temperature.", "known_errors": "On the cases calculated so far, the main method missed its check against published measurements, most of them taken from abstracts or at second hand: the limit in tension should be at least the strength of the best whiskers, nanowires and sheets, and was 2.4 times that at the median of 31 axes. But it was over 10% below in 5, mostly fcc metals along [1 1 0], whose measurements are themselves doubtful. Over all, the order was right in 84% of the pairs whose measurements differ by over 30%. In a sample of cases, a finer k-mesh with less smearing moved most peaks by under 1%, but several metals' by up to 7%. Where a curve pauses, the mesh can also decide whether that pause counts as the first peak, and so change the value severalfold. Single points in a second code, our DFT code, on the same structures gave most peak stresses within 2%, and all over 1 GPa within 6%. A metal's first slope is less certain than its peak. ", "doubts": ["r²SCAN gives the unstrained Pt moments of up to 0.41 μB, which lower it by 3 meV an atom. It isn't a ferromagnet, so that was taken as the functional's error, and its own atoms were given no moments.", "Some of these results are doubtful; see the notes after them."], "peak_stress_GPa": {"r2SCAN": 22.8, "PBEsol": 26.8, "RPBE": 19.9}, "agreement": "The methods span 6.9 GPa, or 30% of their mean size.", "strain_at_the_peak_percent": {"r2SCAN": 25.0, "PBEsol": 22.5, "RPBE": 22.5}, "how_the_path_ends": {"r2SCAN, PBEsol and RPBE": "The stress passes through a smooth peak."}, "earlier_instability": "In r²SCAN the path becomes unstable at about 4.4% strain and 6.48 GPa, which is 28% of its highest stress, by a long elastic wave that runs along about (1, 0, 0) in x, y and z and moves the atoms along (0, 0.1, -1). Beyond that the crystal would leave this path. It may fail there, or turn into a less symmetric form that carries more, which wasn't followed.", "peak_stress_over_modulus_under_this_load_r2SCAN": 0.157, "unstrained_crystal": {"space_group": "Fm-3m (225)", "conventional_cell_to_which_the_indices_refer": {"r2SCAN": {"a_ang": 3.94}, "PBEsol": {"a_ang": 3.918}, "RPBE": {"a_ang": 3.993}}, "modulus_under_this_load_from_the_elastic_constants_r2SCAN_GPa": 145, "the_same_from_a_parabola_through_the_path's_first_three_points_r2SCAN_GPa": 138, "structure_r2SCAN": {"cell_ang": [[-1.393, -0.804, 2.275], [1.393, -0.804, 2.275], [0.0, 1.608, 2.275]], "atoms_ang": ["Pt 0.000 0.000 0.000"]}}, "path_r2SCAN": {"columns": ["strain_percent", "stress_GPa", "energy_meV_per_atom", "volume_change_percent", "strain_along_x_percent", "strain_along_y_percent", "the_Pt–Pt_bond_that_stretches_most_ang"], "rows": ["0.0 | 0.0 | 0.0 | 0.0 | 0.0 | 0.0 | 2.786", "1.0 | 1.4 | 0.7 | 0.2 | -0.4 | -0.4 | 2.801", "2.5 | 3.6 | 4.2 | 0.6 | -0.9 | -0.9 | 2.824", "5.0 | 7.49 | 17.1 | 1.4 | -1.7 | -1.7 | 2.864", "7.5 | 11.4 | 38.9 | 2.6 | -2.3 | -2.3 | 2.906", "10.0 | 14.8 | 68.8 | 3.9 | -2.8 | -2.8 | 2.95", "12.5 | 17.7 | 105.5 | 5.3 | -3.2 | -3.2 | 2.995", "15.0 | 20.0 | 147.7 | 6.9 | -3.6 | -3.6 | 3.041", "17.5 | 21.6 | 194.0 | 8.5 | -3.9 | -3.9 | 3.087", "20.0 | 22.4 | 242.6 | 10.2 | -4.2 | -4.2 | 3.135", "22.5 | 22.7 | 292.1 | 11.9 | -4.4 | -4.4 | 3.182", "25.0 | 22.8 | 341.7 | 13.7 | -4.6 | -4.6 | 3.231", "27.5 | 22.5 | 390.9 | 15.5 | -4.8 | -4.8 | 3.279", "30.0 | 22.1 | 439.2 | 17.3 | -5.0 | -5.0 | 3.328"]}, "tests_of_stability_r2SCAN": {"columns": ["strain_percent", "lowest_phonon", "stiffness_of_the_softest_long_wave_GPa"], "rows": ["2.5 | 1.83 THz at q = (0, 0.5, -0.5) | 16.4", "5.0 | 1.49 THz at q = (0, 0.5, -0.5) | -5.7", "7.5 | 1.05 THz at q = (0, 0.5, -0.5) | -22.6", "12.5 | 1.06i THz at q = (0, 0.5, -0.5) | -41.0", "20.0 | 2.05i THz at q = (0, 0.5, -0.5) | -52.9"]}, "path_PBEsol_strain_percent_and_stress_GPa": "0.0 0.02; 1.0 1.95; 2.5 4.8; 5.0 9.44; 7.5 13.8; 10.0 17.7; 12.5 21.0; 15.0 23.5; 17.5 25.3; 20.0 26.4; 22.5 26.8; 25.0 26.7; 27.5 26.2; 30.0 25.5", "path_RPBE_strain_percent_and_stress_GPa": "0.0 0.0; 1.0 1.41; 2.5 3.52; 5.0 6.99; 7.5 10.4; 10.0 13.3; 12.5 15.8; 15.0 17.7; 17.5 19.1; 20.0 19.7; 22.5 19.9; 25.0 19.8; 27.5 19.4", "at_the_highest_stress_r2SCAN": {"space_group": "R-3m (166)", "stresses_xx_yy_zz_yz_xz_xy_GPa_tension_positive": [0.0, 0.0, 22.8, 0.0, 0.0, 0.0], "bonds_in_the_cell_with_their_lengths_unstrained_and_here_ang": ["3 Pt–Pt: 2.79 to 3.23", "3 Pt–Pt: 2.79 to 2.66"], "structure": {"cell_ang": [[-1.328, -0.767, 2.843], [1.328, -0.767, 2.843], [0.0, 1.534, 2.843]], "atoms_ang": ["Pt 0.000 0.000 0.000"]}}, "notes_on_the_results": {"doubts": ["Pt's strength depends on the smearing. In a test of one shear in PBEsol, raising that from 0.2 to 0.35 eV raised the peak by 14%."]}, "run_times": ["r²SCAN relaxation of the crystal, in VASP (1 atoms): 177 s on 16 vCPUs (AMD EPYC).", "r²SCAN relaxations along the path, in VASP (1 atoms): 1,094 s on 16 vCPUs (AMD EPYC).", "r²SCAN single point at the peak, and a trial of moments, in VASP (1 atoms): 284 s on 16 vCPUs (AMD EPYC).", "r²SCAN phonons and stiffness of the unstrained crystal, in VASP (32 atoms): 3,507 s on 32 vCPUs (AMD EPYC).", "r²SCAN phonons and stiffness of the strained crystal, in VASP, 5 runs (32 atoms): 2,802 to 6,758 s each on 32 vCPUs (AMD EPYC, Intel Xeon).", "PBEsol relaxation of the crystal, in VASP (1 atoms): 25 s on 16 vCPUs (AMD EPYC).", "PBEsol relaxations along the path, in VASP (1 atoms): 387 s on 16 vCPUs (AMD EPYC).", "RPBE relaxation of the crystal, in VASP (1 atoms): 25 s on 16 vCPUs (AMD EPYC).", "RPBE relaxations along the path, in VASP (1 atoms): 420 s on 16 vCPUs (AMD EPYC)."]}